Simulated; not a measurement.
{"material": "Pm-3m TiTc(111) on R-3 MgTiO₃(0001)", "family": "metals on semiconductors and insulators", "design": {"substrate": "MgTiO3", "film": "TiTc", "fit": 1}, "method": "One abrupt interface between two stoichiometric slabs in vacuum, at 0 K, with the film strained to the substrate. Indices are on the axes of each space group's standard setting. Each crystal was relaxed beforehand in r²SCAN+rVV10 in VASP. The learned potential PET-MAD ranked its faces and endings, and with D3 chose the arrangement, and but for magnetic metals and some other magnets set the film's thinning and inner displacements and each slab's far face, which DFT holds as they are. r²SCAN+rVV10 in our DFT code (PAW, 480 eV, dipole correction) relaxed up to 6 Å on each side of the interface, and the same atoms of each slab alone, for up to three pairs of endings. The values are those of the pair with the highest work of separation less the cost of its two cuts, which is the potential's less what the bare slabs gain in DFT. Band edges are those of the unstrained bulk crystals in HSE06, plus any spin–orbit shift from r²SCAN in VASP, lined up by the atoms' potentials in each slab's middle, and followed to the interface along any field there.", "check_against_measurements": {"summary": "The barriers were compared with published measurements on 249 pairs, whatever face was measured and with a pair's two barriers related by its measured gap, and were 0.45 eV off for electrons and 0.53 for holes (root mean square), with the largest misses on wide gaps. Their differences between two substrates under one metal beat predicting none, though for electrons only narrowly without the gaps of over 5 eV, but those between two metals on one substrate didn't: they were 0.44 eV off against 0.38, though 70% of those measured at 0.2 eV or more had the right sign. The works were compared with those of 62 pairs, mostly from liquid drops on ceramics or glass and then raised by 28% (the median by which the solid metals' calculated surface energies exceed their liquids' measured surface tensions), and were 0.76 J/m² too high on average, most of all on nitrides, SiC and diamond, and their differences were worse than predicting none (1.04 against 0.54 J/m²). The dipole is unchecked. Where two metals' barriers were calculated to differ by 0.65 eV or more, the measured difference was typically a third of that, so a ranking of metals is the calculation's, and may not hold in real contacts. The 25 electron barriers that were calculated at 0.6 eV or less, with 1.5 eV or more for holes, were 0.5 eV too low on average. About a fifth of the library was added after this comparison: most of its magnets, ordered alloys and semimetals, every crystal of over 24 atoms, and those with Pr, Nd or a noble gas. Eleven electron barriers with those metals, seven of them Cr's, were then 0.77 eV off, or 0.43 without Cr on BN, which was 2.2 eV too low. Three more were stopped unfinished.", "properties": {"electron barrier": {"bar": "missed, with an error in a change of substrate of 0.63 eV, against a bar of 0.40 and 1.31 for predicting no change", "least_change_taken_as_resolved": "0.65 eV"}, "hole barrier": {"bar": "missed, with an error in a change of substrate of 0.80 eV, against a bar of 0.40 and 1.71 for predicting no change", "least_change_taken_as_resolved": "0.8 eV"}}, "failed": {"a barrier's change between two metals on one substrate": "an error of 0.44 eV, against a bar of 0.40 and 0.38 for predicting no change", "work of separation": "an error in a change of 1.04 J/m², against a bar of 0.45 and 0.54 for predicting no change"}}, "known_limit": "Against measurements of liquid metals on crystals with a gap, this method's works of separation did worse than predicting no change. They are those of ideal, clean faces, and can be many times the measured ones, above all on diamond, SiC and nitrides. Our DFT code often warns that a k-mesh, which is shifted off Γ, lacks the crystal's symmetry. For 107 bulk crystals with that warning, the HSE06 gaps were within 0.1 eV of VASP's. Its effect on the slabs is untested.", "warnings": ["Nothing tests how far the two crystals would react in time, or whether this interface could be grown. Other faces, endings or oxygen contents can give very different values."], "caution": "Some of these results are doubtful; see the notes after them.", "substrate": {"formula": "MgTiO3", "space_group": "R-3", "lattice_lengths_A": [5.045, 5.045, 13.805], "face": "(0001)", "cells_in_the_ending": 1, "outer_planes_before_relaxing": "Mg, O₃ at 0.9 Å, Ti at 1.7 Å, Ti at 2.3 Å", "on_the_relaxed_bare_face": "each element's outermost atom lies at a depth of 0.0 Å for Mg, 0.3 Å for O and 1.1 Å for Ti", "hse06_gap_eV": 5.27, "r2scan_rvv10_gap_without_spin_orbit_coupling_eV": 4.02, "spin_orbit_coupling_included": false, "bare_ionisation_energy_eV": 6.84, "bare_electron_affinity_eV": 1.57}, "film": {"formula": "TiTc", "space_group": "Pm-3m", "lattice_lengths_A": [3.088, 3.088, 3.088], "face": "(111)", "cells_in_the_ending": 1, "outer_planes_before_relaxing": "Ti, Tc at 0.9 Å, Ti at 1.8 Å, Tc at 2.7 Å", "on_the_relaxed_bare_face": "each element's outermost atom lies at a depth of 0.0 Å for Ti and 0.8 Å for Tc", "note": "The lattice lengths are the unstrained crystal's, and the bare levels the strained film's.", "bare_work_function_eV": 3.75}, "fit": "4 cells of TiTc(111) on 3 of MgTiO₃(0001), with [01-1] along [10-10], in 66.1 Å² and 176 atoms; the film is strained by +0.0% and +0.0% in the plane and +0.1% along its normal", "values": {"electron_barrier_eV": 0.83, "hole_barrier_eV": 4.43, "work_of_separation_J_per_m2": 1.62, "shortest_distance_across_A": 2.02, "interface_dipole_eV": 1.34}, "standard_errors": {}, "definitions": {"electron_barrier_eV": "The substrate's conduction edge less the Fermi level.", "hole_barrier_eV": "The Fermi level less the substrate's valence edge.", "work_of_separation_J_per_m2": "The energy to part the interface into two relaxed slabs, with the film still strained.", "shortest_distance_across_A": "The shortest distance between an atom of the substrate and one of the film.", "interface_dipole_eV": "How far joining raises the film's levels against the substrate's, from where a common vacuum level puts them."}, "search": ["the learned potential PET-MAD, with D3's dispersion, relaxed 32 placings of 2 pairs of endings, and has a work of separation of 2.00 J/m² for this one", "MgTiO₃ ends, before relaxing and in one cell of its face, in Mg, O₃ at 0.9 Å, Ti at 1.7 Å, Ti at 2.3 Å", "TiTc ends, before relaxing and in one cell of its face, in Ti, Tc at 0.9 Å, Ti at 1.8 Å, Tc at 2.7 Å"], "other_endings": ["in the same DFT with TiTc ending in Tc, Ti at 0.9 Å, Tc at 1.8 Å, Ti at 2.7 Å, which ranks 0.07 J/m² behind: electron barrier 0.67 eV, hole barrier 4.59 eV, dipole +2.04 eV and work of separation 1.47 J/m², with a bare work function of 4.28 eV for TiTc and Tc–O nearest across (its joined cell's furthest atom, of Mg, moved 1.51 Å; less sure, for a rearranged joined cell)"], "bonding": "shortest distance across 2.02 Å (Ti–O, the film's atom first); contacts within 1.17 times their covalent radii and 0.7 Å of both atoms' shortest: Ti–O 7.6 per nm² at 2.02–2.29 Å, Tc–Mg 6.0 per nm² at 2.69–3.05 Å, Ti–Mg 4.5 per nm² at 2.83–3.15 Å", "structure": {"cell_A": [[0.0, 8.738, 0.0], [-7.567, -4.369, 0.0], [0.0, 0.0, 43.2]], "symbols": "Mg O O O Ti Ti O O O Mg Mg O O O Ti Ti O O O Mg Mg O O O Ti Ti O O O Mg Mg O O O Ti Ti O O O Mg Mg O O O Ti Ti O O O Mg Mg O O O Ti Ti O O O Mg Mg O O O Ti Ti O O O Mg Mg O O O Ti Ti O O O Mg Mg O O O Ti Ti O O O Mg Mg O O O Ti Ti O O O Mg Mg O O O Ti Ti O O O Mg Mg O O O Ti Ti O O O Mg Tc Ti Tc Ti Tc Ti Tc Ti Tc Ti Tc Ti Tc Ti Tc Ti Tc Ti Tc Ti Tc Ti Tc Ti Tc Ti Tc Ti Tc Ti Tc Ti Tc Ti Tc Ti Tc Ti Tc Ti Tc Ti Tc Ti Tc Ti Tc Ti Tc Ti Tc Ti Tc Ti Tc Ti", "substrate_atoms": 120, "positions_from_the_learned_potential_A": [[-5.05, -0.0, 6.77], [-3.41, 2.73, 7.1], [-0.98, 1.59, 7.1], [-3.18, 0.05, 7.1], [-5.05, 2.91, 7.92], [-2.53, 1.46, 8.43], [-4.2, 1.59, 9.3], [-6.61, 2.84, 9.29], [-4.32, 4.31, 9.29], [-2.52, 4.37, 10.25], [-5.04, 2.91, 10.79], [-0.84, 1.29, 11.71], [-3.51, 0.08, 11.71], [-3.22, 2.99, 11.71], [-2.52, 1.46, 12.51], [-2.52, 4.37, 13.13], [-1.68, 0.17, 13.93], [-4.06, 1.37, 13.93], [-1.83, 2.83, 13.93], [-5.04, 2.91, 14.83], [-2.52, 1.46, 15.42], [-5.89, 4.2, 16.31], [-3.51, 3.0, 16.31], [-5.74, 1.54, 16.31], [-5.04, 0.0, 17.11], [-5.04, 2.91, 17.73], [-6.73, 3.08, 18.53], [-4.06, 4.28, 18.53], [-4.35, 1.37, 18.53], [-2.52, 1.45, 19.31], [-5.06, -0.0, 19.99], [-3.38, 2.79, 20.89], [-0.95, 1.57, 20.92], [-3.22, 0.04, 20.84], [-5.09, 2.9, 21.79], [-2.6, 1.52, 22.11], [-4.18, 1.55, 23.03], [-6.55, 2.84, 23.18], [-4.44, 4.27, 23.22], [-2.59, 4.33, 23.89], [-0.0, -0.0, 6.77], [-5.94, -1.64, 7.1], [-3.5, 5.96, 7.1], [-5.71, 4.42, 7.1], [-0.0, 2.91, 7.92], [-5.05, -2.91, 8.43], [-6.72, -2.78, 9.3], [-1.57, 2.84, 9.29], [-6.85, -0.06, 9.29], [-5.05, 0.0, 10.25], [-0.0, 2.91, 10.79], [-3.36, 5.66, 11.71], [-6.03, 4.45, 11.71], [-5.74, -1.37, 11.71], [-5.04, 5.82, 12.51], [-5.04, -0.0, 13.13], [-4.2, 4.53, 13.93], [-6.58, -3.0, 13.93], [-4.35, -1.54, 13.93], [-0.0, 2.91, 14.83], [-5.04, 5.82, 15.42], [-0.84, 4.2, 16.31], [-6.03, -1.37, 16.31], [-0.7, 1.54, 16.31], [-7.57, 4.37, 17.11], [-0.0, 2.91, 17.73], [-1.68, 3.08, 18.53], [-6.58, -0.08, 18.53], [-6.87, -2.99, 18.53], [-5.04, 5.82, 19.4], [-7.56, -4.36, 19.97], [-5.89, -1.6, 20.95], [-3.5, 5.87, 20.96], [-5.75, 4.42, 20.93], [-7.53, -1.49, 21.83], [-5.05, -2.89, 22.3], [-6.72, -2.77, 23.06], [-1.62, 2.68, 23.28], [-6.84, -0.08, 23.21], [-3.59, -0.03, 24.21], [-2.53, 4.37, 6.77], [-0.89, 7.1, 7.1], [-6.02, 1.59, 7.1], [-0.66, 4.42, 7.1], [-2.53, -1.46, 7.92], [-0.0, 5.82, 8.43], [-1.67, 5.96, 9.3], [-4.09, -1.53, 9.29], [-1.8, -0.06, 9.29], [-0.0, 0.0, 10.25], [-2.52, -1.46, 10.79], [-5.89, 1.29, 11.71], [-0.98, 4.45, 11.71], [-0.7, 7.36, 11.71], [-7.57, 1.46, 12.51], [-0.0, 8.74, 13.13], [-6.73, 0.17, 13.93], [-1.54, 5.74, 13.93], [-6.87, 2.83, 13.93], [-2.52, 7.28, 14.83], [-7.57, 1.46, 15.42], [-3.36, -0.17, 16.31], [-0.98, 7.37, 16.31], [-3.22, 5.91, 16.31], [-2.52, 4.37, 17.11], [-2.52, 7.28, 17.73], [-4.2, -1.29, 18.53], [-1.54, -0.08, 18.53], [-1.83, 5.74, 18.53], [-7.57, 1.46, 19.42], [-2.51, 4.37, 19.98], [-0.84, 7.14, 20.99], [-6.06, 1.53, 20.95], [-0.73, 4.45, 21.05], [-2.53, 7.28, 21.73], [-7.51, 1.4, 22.36], [-1.6, 6.01, 23.29], [-4.06, -1.66, 23.21], [-1.99, -0.05, 23.04], [-0.15, 0.02, 23.54], [-4.32, -2.41, 36.43], [-5.58, 4.15, 35.76], [-6.85, -2.4, 35.09], [-4.32, -2.4, 34.02], [-5.58, 4.15, 33.18], [-6.85, -2.4, 32.3], [-4.32, -2.4, 31.4], [-5.58, 4.16, 30.51], [-6.83, -2.41, 29.61], [-4.33, -2.4, 28.72], [-5.53, 4.15, 27.75], [-6.77, -2.46, 26.98], [-4.31, -2.37, 25.89], [-5.45, 3.66, 24.99], [-0.54, 4.14, 36.43], [-1.8, 1.97, 35.76], [-3.06, 4.15, 35.09], [-0.54, 4.15, 34.02], [-1.8, 1.97, 33.18], [-3.06, 4.15, 32.3], [-0.54, 4.16, 31.4], [-1.8, 1.97, 30.51], [-3.07, 4.16, 29.61], [-0.54, 4.15, 28.8], [-1.81, 1.98, 27.84], [-3.1, 4.21, 26.92], [-0.62, 4.19, 26.27], [-1.65, 2.03, 25.28], [-4.32, 1.96, 36.43], [-5.58, -0.22, 35.76], [-6.85, 1.97, 35.09], [-4.32, 1.97, 34.02], [-5.58, -0.21, 33.18], [-6.85, 1.97, 32.3], [-4.32, 1.97, 31.4], [-5.58, -0.21, 30.51], [-6.84, 1.98, 29.63], [-4.32, 1.98, 28.75], [-5.6, -0.24, 27.78], [-6.83, 1.98, 27.07], [-4.32, 1.93, 26.08], [-6.23, -0.19, 25.12], [-0.54, -0.22, 36.43], [-1.8, 6.34, 35.76], [-3.06, -0.22, 35.09], [-0.54, -0.22, 34.02], [-1.8, 6.34, 33.18], [-3.06, -0.22, 32.3], [-0.54, -0.21, 31.4], [-1.8, 6.34, 30.51], [-3.08, -0.21, 29.63], [-0.54, -0.21, 28.8], [-1.84, 6.38, 27.84], [-3.11, -0.21, 27.0], [-0.5, -0.19, 26.21], [-1.64, 6.55, 25.29]], "relaxed_positions_A": [[-5.05, -0.0, 6.77], [-3.41, 2.73, 7.1], [-0.98, 1.59, 7.1], [-3.18, 0.05, 7.1], [-5.05, 2.91, 7.92], [-2.53, 1.46, 8.43], [-4.2, 1.59, 9.3], [-6.61, 2.84, 9.29], [-4.32, 4.31, 9.29], [-2.52, 4.37, 10.25], [-5.04, 2.91, 10.79], [-0.84, 1.29, 11.71], [-3.51, 0.08, 11.71], [-3.22, 2.99, 11.71], [-2.52, 1.46, 12.51], [-2.52, 4.37, 13.13], [-1.68, 0.17, 13.93], [-4.06, 1.37, 13.93], [-1.83, 2.83, 13.93], [-5.04, 2.91, 14.83], [-2.52, 1.46, 15.42], [-5.89, 4.2, 16.31], [-3.51, 3.0, 16.31], [-5.74, 1.54, 16.31], [-5.04, 0.0, 17.11], [-5.04, 2.91, 17.73], [-6.73, 3.08, 18.53], [-4.06, 4.28, 18.53], [-4.35, 1.37, 18.53], [-2.52, 1.45, 19.36], [-5.05, 0.0, 20.03], [-3.37, 2.78, 20.87], [-0.94, 1.58, 20.91], [-3.19, 0.03, 20.82], [-5.06, 2.87, 21.8], [-2.55, 1.52, 22.12], [-4.18, 1.53, 22.96], [-6.55, 2.85, 23.18], [-4.39, 4.25, 23.22], [-2.53, 4.32, 23.9], [-0.0, -0.0, 6.77], [-5.94, -1.64, 7.1], [-3.5, 5.96, 7.1], [-5.71, 4.42, 7.1], [-0.0, 2.91, 7.92], [-5.05, -2.91, 8.43], [-6.72, -2.78, 9.3], [-1.57, 2.84, 9.29], [-6.85, -0.06, 9.29], [-5.05, 0.0, 10.25], [-0.0, 2.91, 10.79], [-3.36, 5.66, 11.71], [-6.03, 4.45, 11.71], [-5.74, -1.37, 11.71], [-5.04, 5.82, 12.51], [-5.04, 0.0, 13.13], [-4.2, 4.53, 13.93], [-6.58, -3.0, 13.93], [-4.35, -1.54, 13.93], [0.0, 2.91, 14.83], [-5.04, 5.82, 15.42], [-0.84, 4.2, 16.31], [-6.03, -1.37, 16.31], [-0.7, 1.54, 16.31], [-7.57, 4.37, 17.11], [0.0, 2.91, 17.73], [-1.68, 3.08, 18.53], [-6.58, -0.08, 18.53], [-6.87, -2.99, 18.53], [-5.04, 5.81, 19.44], [-7.55, -4.36, 20.03], [-5.88, -1.6, 20.94], [-3.48, 5.88, 20.94], [-5.72, 4.41, 20.92], [-7.49, -1.48, 21.87], [-5.02, -2.93, 22.3], [-6.69, -2.8, 23.05], [-1.6, 2.65, 23.31], [-6.86, -0.08, 23.24], [-3.68, -0.01, 24.18], [-2.53, 4.37, 6.77], [-0.89, 7.1, 7.1], [-6.02, 1.59, 7.1], [-0.66, 4.42, 7.1], [-2.53, -1.46, 7.92], [-0.0, 5.82, 8.43], [-1.67, 5.96, 9.3], [-4.09, -1.53, 9.29], [-1.8, -0.06, 9.29], [-0.0, 0.0, 10.25], [-2.52, -1.46, 10.79], [-5.89, 1.29, 11.71], [-0.98, 4.45, 11.71], [-0.7, 7.36, 11.71], [-7.57, 1.46, 12.51], [0.0, 8.74, 13.13], [-6.73, 0.17, 13.93], [-1.54, 5.74, 13.93], [-6.87, 2.83, 13.93], [-2.52, 7.28, 14.83], [-7.57, 1.46, 15.42], [-3.36, -0.17, 16.31], [-0.98, 7.37, 16.31], [-3.22, 5.91, 16.31], [-2.52, 4.37, 17.11], [-2.52, 7.28, 17.73], [-4.2, -1.29, 18.53], [-1.54, -0.08, 18.53], [-1.83, 5.74, 18.53], [-7.57, 1.46, 19.47], [-2.5, 4.37, 20.02], [-0.84, 7.13, 21.0], [-6.05, 1.53, 20.94], [-0.72, 4.45, 21.06], [-2.53, 7.29, 21.76], [-7.52, 1.41, 22.38], [-1.58, 6.02, 23.32], [-4.05, -1.66, 23.18], [-1.99, -0.04, 23.06], [-0.14, 0.03, 23.62], [-4.38, -2.37, 36.5], [-5.64, 4.19, 35.83], [-6.9, -2.36, 35.16], [-4.38, -2.36, 34.08], [-5.64, 4.2, 33.25], [-6.9, -2.36, 32.36], [-4.38, -2.36, 31.47], [-5.64, 4.2, 30.57], [-6.89, -2.39, 29.69], [-4.39, -2.38, 28.78], [-5.59, 4.16, 27.83], [-6.82, -2.45, 27.07], [-4.36, -2.38, 25.96], [-5.38, 3.57, 25.01], [-0.59, 4.19, 36.5], [-1.86, 2.01, 35.83], [-3.12, 4.2, 35.16], [-0.6, 4.2, 34.08], [-1.86, 2.01, 33.25], [-3.12, 4.2, 32.36], [-0.59, 4.2, 31.47], [-1.85, 2.01, 30.57], [-3.13, 4.19, 29.68], [-0.6, 4.18, 28.86], [-1.85, 1.99, 27.9], [-3.16, 4.24, 26.99], [-0.69, 4.22, 26.32], [-1.68, 2.0, 25.39], [-4.38, 2.0, 36.5], [-5.64, -0.17, 35.83], [-6.9, 2.01, 35.16], [-4.38, 2.01, 34.08], [-5.64, -0.17, 33.25], [-6.9, 2.01, 32.36], [-4.38, 2.01, 31.47], [-5.64, -0.17, 30.57], [-6.9, 2.01, 29.7], [-4.38, 2.02, 28.81], [-5.67, -0.22, 27.87], [-6.9, 2.01, 27.13], [-4.39, 1.91, 26.17], [-6.32, -0.19, 25.18], [-0.59, -0.18, 36.5], [-1.86, 6.38, 35.83], [-3.12, -0.17, 35.16], [-0.6, -0.17, 34.08], [-1.86, 6.38, 33.25], [-3.12, -0.17, 32.36], [-0.59, -0.17, 31.47], [-1.85, 6.38, 30.57], [-3.15, -0.18, 29.7], [-0.61, -0.18, 28.84], [-1.89, 6.42, 27.9], [-3.2, -0.22, 27.05], [-0.52, -0.18, 26.28], [-1.73, 6.58, 25.34]], "largest_force_eV_per_A": 0.047}, "notes_on_the_results": {"warnings": ["The joined cell has rearranged, moving an atom of Mg in MgTiO₃ by 1.4 Å, and another search could end elsewhere."]}, "run_times": ["structure search with the learned potential PET-MAD and D3 (176 atoms): 385 s on 16 vCPUs (AMD EPYC).", "r²SCAN+rVV10 potentials and edges of a bulk crystal in our DFT code (10 atoms): 5 s on 16 vCPUs (AMD EPYC).", "HSE06 band edges of a bulk crystal in our DFT code (10 atoms): 7 s on 16 vCPUs (AMD EPYC).", "r²SCAN+rVV10 relaxation of a slab in our DFT code, 5 runs (56 to 176 atoms): 75 to 901 s each on 16 vCPUs (AMD EPYC, Intel Xeon).", "r²SCAN+rVV10 single point of a slab in our DFT code, 5 runs (56 to 176 atoms): 97 to 586 s each on 16 vCPUs (Intel Xeon)."]}